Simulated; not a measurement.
{"material": "P6₃/mmc Zr₃Al₃C₅(0001) on R-3 CrCl₃(0001)", "family": "metals on semiconductors and insulators", "design": {"substrate": "CrCl3", "film": "Zr3Al3C5", "fit": 1}, "method": "One abrupt interface between two stoichiometric slabs in vacuum, at 0 K, with the film strained to the substrate. Indices are on the axes of each space group's standard setting. Each crystal was relaxed beforehand in r²SCAN+rVV10 in VASP. The learned potential PET-MAD ranked its faces and endings, and with D3 chose the arrangement, and but for magnetic metals and some other magnets set the film's thinning and inner displacements and each slab's far face, which DFT holds as they are. r²SCAN+rVV10 in our DFT code (PAW, 480 eV, dipole correction) relaxed up to 6 Å on each side of the interface, and the same atoms of each slab alone, for up to three pairs of endings. The values are those of the pair with the highest work of separation less the cost of its two cuts, which is the potential's less what the bare slabs gain in DFT. Band edges are those of the unstrained bulk crystals in HSE06, plus any spin–orbit shift from r²SCAN in VASP, lined up by the atoms' potentials in each slab's middle, and followed to the interface along any field there.", "check_against_measurements": {"summary": "The barriers were compared with published measurements on 249 pairs, whatever face was measured and with a pair's two barriers related by its measured gap, and were 0.45 eV off for electrons and 0.53 for holes (root mean square), with the largest misses on wide gaps. Their differences between two substrates under one metal beat predicting none, though for electrons only narrowly without the gaps of over 5 eV, but those between two metals on one substrate didn't: they were 0.44 eV off against 0.38, though 70% of those measured at 0.2 eV or more had the right sign. The works were compared with those of 62 pairs, mostly from liquid drops on ceramics or glass and then raised by 28% (the median by which the solid metals' calculated surface energies exceed their liquids' measured surface tensions), and were 0.76 J/m² too high on average, most of all on nitrides, SiC and diamond, and their differences were worse than predicting none (1.04 against 0.54 J/m²). The dipole is unchecked. Where two metals' barriers were calculated to differ by 0.65 eV or more, the measured difference was typically a third of that, so a ranking of metals is the calculation's, and may not hold in real contacts. The 25 electron barriers that were calculated at 0.6 eV or less, with 1.5 eV or more for holes, were 0.5 eV too low on average. About a fifth of the library was added after this comparison: most of its magnets, ordered alloys and semimetals, every crystal of over 24 atoms, and those with Pr, Nd or a noble gas. Eleven electron barriers with those metals, seven of them Cr's, were then 0.77 eV off, or 0.43 without Cr on BN, which was 2.2 eV too low. Three more were stopped unfinished.", "properties": {"electron barrier": {"bar": "missed, with an error in a change of substrate of 0.63 eV, against a bar of 0.40 and 1.31 for predicting no change", "least_change_taken_as_resolved": "0.65 eV"}, "hole barrier": {"bar": "missed, with an error in a change of substrate of 0.80 eV, against a bar of 0.40 and 1.71 for predicting no change", "least_change_taken_as_resolved": "0.8 eV"}}, "failed": {"a barrier's change between two metals on one substrate": "an error of 0.44 eV, against a bar of 0.40 and 0.38 for predicting no change", "work of separation": "an error in a change of 1.04 J/m², against a bar of 0.45 and 0.54 for predicting no change"}}, "known_limit": "Against measurements of liquid metals on crystals with a gap, this method's works of separation did worse than predicting no change. They are those of ideal, clean faces, and can be many times the measured ones, above all on diamond, SiC and nitrides. Our DFT code often warns that a k-mesh, which is shifted off Γ, lacks the crystal's symmetry. For 107 bulk crystals with that warning, the HSE06 gaps were within 0.1 eV of VASP's. Its effect on the slabs is untested.", "warnings": ["HSE06 can miss a magnet's gap by over 1 eV. It makes those of iron(III)'s and chromium(III)'s oxides too wide, and those of manganese(II)'s compounds too narrow.", "Nothing tests how far the two crystals would react in time, or whether this interface could be grown. Other faces, endings or oxygen contents can give very different values."], "caution": "Some of these results are doubtful; see the notes after them.", "substrate": {"formula": "CrCl3", "space_group": "R-3", "lattice_lengths_A": [5.952, 5.952, 17.203], "face": "(0001)", "cells_in_the_ending": 1, "outer_planes_before_relaxing": "Cl₃, Cr₂ at 1.3 Å, Cl₃ at 2.7 Å", "on_the_relaxed_bare_face": "each element's outermost atom lies at a depth of 0.0 Å for Cl and 1.3 Å for Cr", "hse06_gap_eV": 3.91, "r2scan_rvv10_gap_without_spin_orbit_coupling_eV": 2.43, "spin_orbit_coupling_included": false, "bare_ionisation_energy_eV": 8.34, "bare_electron_affinity_eV": 4.43}, "film": {"formula": "Zr3Al3C5", "space_group": "P6_3/mmc", "lattice_lengths_A": [3.344, 3.344, 27.586], "face": "(0001)", "cells_in_the_ending": 1, "outer_planes_before_relaxing": "Al, C at 0.7 Å, Zr at 2.3 Å", "on_the_relaxed_bare_face": "each element's outermost atom lies at a depth of 0.0 Å for Al, 0.5 Å for C and 2.2 Å for Zr", "note": "The lattice lengths are the unstrained crystal's, and the bare levels the strained film's.", "bare_work_function_eV": 2.81}, "fit": "3 cells of Zr₃Al₃C₅(0001) on 1 of CrCl₃(0001), with [01-10] along [2-1-10], in 30.7 Å² and 65 atoms; the film is strained by +2.8% and +2.8% in the plane and −1.4% along its normal", "values": {"electron_barrier_eV": 1.21, "hole_barrier_eV": 2.7, "work_of_separation_J_per_m2": 1.53, "shortest_distance_across_A": 2.23, "interface_dipole_eV": -2.83}, "standard_errors": {}, "definitions": {"electron_barrier_eV": "The substrate's conduction edge less the Fermi level.", "hole_barrier_eV": "The Fermi level less the substrate's valence edge.", "work_of_separation_J_per_m2": "The energy to part the interface into two relaxed slabs, with the film still strained.", "shortest_distance_across_A": "The shortest distance between an atom of the substrate and one of the film.", "interface_dipole_eV": "How far joining raises the film's levels against the substrate's, from where a common vacuum level puts them."}, "search": ["the learned potential PET-MAD, with D3's dispersion, relaxed 32 placings of 2 pairs of endings, and has a work of separation of 0.50 J/m² for this one", "CrCl₃ ends, before relaxing and in one cell of its face, in Cl₃, Cr₂ at 1.3 Å, Cl₃ at 2.7 Å", "Zr₃Al₃C₅ ends, before relaxing and in one cell of its face, in Al, C at 0.7 Å, Zr at 2.3 Å", "the potential has no spin, and was given Al in place of Cr", "in the search, magnetic CrCl₃ kept its bulk's structure throughout"], "other_endings": ["in the same DFT with Zr₃Al₃C₅ ending in AlC, Al at 2.0 Å, C at 2.7 Å, which ranks 1.16 J/m² behind: electron barrier 0.65 eV, hole barrier 3.26 eV, dipole −0.35 eV and work of separation 0.36 J/m², with a bare work function of 4.73 eV for Zr₃Al₃C₅ and Al–Cl nearest across (its joined cell's furthest atom, of Al, moved 0.29 Å)"], "bonding": "shortest distance across 2.23 Å (Al–Cl, the film's atom first); contacts within 1.17 times their covalent radii and 0.7 Å of both atoms' shortest: Al–Cl 9.8 per nm² at 2.23–2.33 Å", "magnetism": ["bulk CrCl₃ is ferromagnetic, with 3.0 µB on Cr and 3.0 µB for each formula unit, which came lowest from 8 collinear starts in VASP's r²SCAN before it was relaxed, though another nearly ties with it; longer and non-collinear orders weren't tried, and the real crystal's may differ", "in our DFT code's spheres, which differ from VASP's, its magnetic atoms nearest the interface have 3.2 µB on Cr, against 2.7 µB on Cr at the bare face; inside the slab they have 2.7 µB on Cr", "with spins started as in the bulk, the joined cell has 25.5 µB, and its parts 24.0"], "moments_of_the_structures_atoms_bohr_magnetons": [-0.01, -0.01, -0.01, 2.7, 2.7, -0.01, -0.01, -0.01, -0.01, -0.01, -0.01, 2.7, 2.7, -0.01, -0.01, -0.01, -0.01, -0.01, -0.01, 2.7, 2.7, -0.01, -0.01, -0.01, 0.01, 0.0, 0.01, 3.19, 3.17, 0.0, 0.03, 0.01, 0.0, 0.0, 0.0, 0.0, -0.0, 0.0, 0.0, -0.0, 0.0, -0.0, 0.0, 0.0, 0.0, 0.0, 0.0, -0.0, 0.0, 0.0, -0.0, 0.0, -0.0, 0.0, 0.0, 0.0, -0.0, 0.0, -0.0, 0.0, 0.0, -0.0, 0.0, -0.0, 0.0], "structure": {"cell_A": [[5.952, 0.0, 0.0], [2.976, 5.154, 0.0], [0.0, 0.0, 48.0]], "symbols": "Cl Cl Cl Cr Cr Cl Cl Cl Cl Cl Cl Cr Cr Cl Cl Cl Cl Cl Cl Cr Cr Cl Cl Cl Cl Cl Cl Cr Cr Cl Cl Cl Al C Al C Zr C Zr C Zr C Al Al C Al C Zr C Zr C Zr C Al Al C Al C Zr C Zr C Zr C Al", "substrate_atoms": 32, "positions_from_the_learned_potential_A": [[2.1, 3.44, 6.8], [4.91, 1.62, 6.8], [1.92, 0.1, 6.8], [2.98, 1.72, 8.13], [2.98, 5.15, 8.13], [3.86, 3.43, 9.46], [4.02, 0.1, 9.46], [1.05, 1.62, 9.46], [5.07, 1.72, 12.53], [4.91, 5.06, 12.53], [7.88, 3.53, 12.53], [5.95, 0.0, 13.86], [5.95, 3.44, 13.86], [6.83, 1.71, 15.19], [4.02, 3.53, 15.19], [7.0, 5.06, 15.19], [2.1, 0.0, 18.26], [1.93, 3.34, 18.26], [4.9, 1.81, 18.26], [5.95, 3.44, 19.59], [2.98, 1.72, 19.6], [6.83, 5.15, 20.93], [7.0, 1.82, 20.93], [4.03, 3.34, 20.93], [2.1, 3.44, 24.0], [4.91, 1.62, 24.0], [1.92, 0.1, 24.0], [2.98, 1.72, 25.33], [2.98, 5.15, 25.33], [3.86, 3.43, 26.66], [4.02, 0.1, 26.66], [1.05, 1.62, 26.66], [4.94, 1.73, 41.2], [2.96, 1.72, 41.03], [2.96, 1.73, 39.07], [4.94, 1.73, 38.21], [3.95, 0.01, 36.79], [2.96, 1.73, 35.57], [4.95, 1.73, 34.19], [3.95, 0.01, 32.8], [2.96, 1.73, 31.63], [4.95, 1.73, 29.86], [3.96, 0.01, 29.43], [1.97, 0.01, 41.2], [5.93, 0.01, 41.03], [5.94, 0.01, 39.07], [1.97, 0.01, 38.21], [3.95, 3.44, 36.79], [5.94, 0.01, 35.57], [1.97, 0.01, 34.19], [3.95, 3.44, 32.8], [5.94, 0.01, 31.63], [1.97, 0.01, 29.86], [3.95, 3.44, 29.43], [7.92, 3.44, 41.2], [5.93, 3.44, 41.03], [5.94, 3.45, 39.07], [7.92, 3.45, 38.21], [6.93, 1.73, 36.79], [5.94, 3.44, 35.57], [7.92, 3.45, 34.19], [6.93, 1.72, 32.8], [5.94, 3.44, 31.63], [7.92, 3.45, 29.86], [6.93, 1.72, 29.43]], "relaxed_positions_A": [[2.1, 3.44, 6.8], [4.91, 1.62, 6.8], [1.92, 0.1, 6.8], [2.98, 1.72, 8.13], [2.98, 5.15, 8.13], [3.86, 3.43, 9.46], [4.02, 0.1, 9.46], [1.05, 1.62, 9.46], [5.07, 1.72, 12.53], [4.91, 5.06, 12.53], [7.88, 3.53, 12.53], [5.95, 0.0, 13.86], [5.95, 3.44, 13.86], [6.83, 1.71, 15.19], [4.02, 3.53, 15.19], [7.0, 5.06, 15.19], [2.1, 0.0, 18.26], [1.93, 3.34, 18.26], [4.9, 1.81, 18.26], [5.95, 3.44, 19.59], [2.98, 1.72, 19.6], [6.83, 5.15, 20.93], [7.0, 1.82, 20.93], [4.03, 3.34, 20.93], [2.04, 3.57, 24.08], [4.99, 1.72, 24.13], [2.07, 0.12, 24.08], [2.99, 1.78, 25.36], [3.02, 5.19, 25.36], [3.97, 3.42, 26.93], [3.92, -0.05, 27.02], [0.96, 1.72, 26.94], [4.94, 1.71, 41.11], [2.95, 1.71, 40.94], [2.96, 1.71, 38.98], [4.94, 1.71, 38.12], [3.95, -0.01, 36.7], [2.95, 1.71, 35.47], [4.94, 1.71, 34.1], [3.94, -0.01, 32.72], [2.95, 1.71, 31.48], [4.94, 1.71, 29.93], [3.94, -0.01, 29.26], [1.96, -0.01, 41.11], [5.93, -0.01, 40.94], [5.93, -0.01, 38.98], [1.96, -0.01, 38.12], [3.95, 3.43, 36.7], [5.93, -0.01, 35.47], [1.96, -0.01, 34.1], [3.94, 3.43, 32.72], [5.93, -0.01, 31.48], [1.95, -0.02, 29.92], [3.93, 3.42, 29.26], [7.91, 3.43, 41.11], [5.93, 3.42, 40.94], [5.93, 3.43, 38.98], [7.91, 3.43, 38.12], [6.92, 1.71, 36.7], [5.93, 3.43, 35.47], [7.91, 3.43, 34.1], [6.92, 1.71, 32.72], [5.93, 3.42, 31.48], [7.91, 3.42, 29.92], [6.92, 1.69, 29.26]], "largest_force_eV_per_A": 0.063}, "notes_on_the_results": {"warnings": ["Real CrCl₃ is an antiferromagnet, whose ferromagnetic layers alternate in direction.", "Zr₃Al₃C₅ has few states at its Fermi level, which its faces, strain or doping can therefore move, and it's calculated without spin–orbit coupling."]}, "run_times": ["structure search with the learned potential PET-MAD and D3 (65 atoms): 107 s on 16 vCPUs (Intel Xeon).", "r²SCAN+rVV10 potentials and edges of a bulk crystal in our DFT code (8 atoms): 11 s on 16 vCPUs (AMD EPYC).", "HSE06 band edges of a bulk crystal in our DFT code (8 atoms): 15 s on 16 vCPUs (AMD EPYC).", "r²SCAN+rVV10 relaxation of a slab in our DFT code, 5 runs (32 to 65 atoms): 31 to 612 s each on 16 vCPUs (AMD EPYC, Intel Xeon).", "r²SCAN+rVV10 single point of a slab in our DFT code, 2 runs (65 atoms): 447 to 466 s each on 60 vCPUs (AMD EPYC).", "r²SCAN+rVV10 single point of a slab in our DFT code, 3 runs (32 to 33 atoms): 57 to 154 s each on 16 vCPUs (AMD EPYC)."]}